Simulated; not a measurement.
{"formula": "FrSnAs", "space_group": "P6_3mc", "property": "effective masses", "method": {"name": "r²SCAN+rVV10 without spin–orbit coupling or phonons, as the bare bands' conductivity masses, averaged over each edge's carriers at 300 K", "program": "The DFT code and BoltzTraP2 26.3.1", "known_error": "In our tests against HSE06 with spin–orbit coupling, r²SCAN's mean masses were 8% off for the electrons of 12 semiconductors and 13% off for the holes of nine, which were mostly too light."}, "notes": ["A carrier's mass is the harmonic mean over directions.", "The distance to the next band is the least at one k-point, among the states within 0.1 eV of the edge.", "Spin–orbit coupling on its heavy atoms can change the masses markedly.", "Coordinates of k are in the reciprocal axes of the conventional cell.", "The remaining notes are on the crystal's structure and ground state.", "Nearly all the compounds of Fr from which the hull is built are copies of like elements' compounds, so a missing competing phase is likelier than usual.", "With spin–orbit coupling a gap in r²SCAN+rVV10 is usually too narrow, so it needn't be nearer the real one than the gap without."], "caution": "The crystal's structure or ground state is in some doubt; see the notes after the results.", "structure": {"cell": {"a": 4.216, "c": 14.17}, "sites": [["Fr", "2b", "1/3", "2/3", 0], ["Sn", "2a", 0, 0, 0.2238], ["As", "2b", "1/3", "2/3", 0.3141]], "relaxed_in": "r²SCAN+rVV10", "starting_structure": "a guess, made by putting other elements into another crystal's structure, with its cell estimated from like compounds, by learned potentials and a fit to DFT's volumes"}, "values": {"electron_mass_mₑ": 0.21, "electron_masses_by_direction_mₑ": {"in the ab plane": 0.29, "along c": 0.14}, "electron_density_of_states_mass_mₑ": 0.24, "effective_density_of_conduction_states_at_300_K_per_cm3": 3e+18, "conduction_bottom_at": "Γ", "distance_to_the_next_conduction_band_eV": 0.49, "hole_mass_mₑ": 0.26, "hole_masses_by_direction_mₑ": {"in the ab plane": 0.47, "along c": 0.14}, "hole_density_of_states_mass_mₑ": 0.9, "effective_density_of_valence_states_at_300_K_per_cm3": 2.1e+19, "valence_top_at": "near k = (0.05, 0.03, 0)", "distance_to_the_next_valence_band_eV": 0.99}, "ground_state": {"method": "r²SCAN+rVV10", "program": "dft", "energy_above_hull_meV_per_atom": 12, "magnetic_order": "none"}, "notes_on_the_results": {"notes": ["The remaining notes are on the crystal's structure and ground state.", "In r²SCAN+rVV10, a gap as narrow as this crystal's is often half the real one, or less."]}, "run_times": {"this_property": ["r²SCAN+rVV10 single point with band energies, 4 runs (6 atoms, 192 k-points): from 36 s (bands at 1 k-point) to 55 s (bands at 95 k-points) on 4 vCPUs (Intel Xeon), summing to 3.0 min.", "r²SCAN+rVV10 single point with band energies, 3 runs (6 atoms, 192 k-points): from 20 s (bands at 111 k-points) to 45 s (bands at 320 k-points) on 16 vCPUs (Intel Xeon), summing to 1.7 min.", "BoltzTraP2, band interpolation and Boltzmann transport (6 atoms, 3 bands, 300 irreducible k-points): 10 s on 4 vCPUs (AMD EPYC).", "Together these used 40 vCPU-minutes."]}}